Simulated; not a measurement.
{"formula": "Na3PoF", "space_group": "Pm-3m", "property": "band gap", "method": {"name": "HSE06, without phonons or spin–orbit coupling, but for the values that name the coupling", "program": "dft", "known_error": "We have no test against measurement on compounds of Po or At, and in our tests on 56 of Tl, Pb or Bi, HSE06 without spin–orbit coupling missed the measured gap by 0.5 eV on average, and was usually too wide."}, "notes": ["The change that spin–orbit coupling makes to the gap is from HSE06 made self-consistent with it.", "In our tests on 16 gaps under 4 eV, HSE06 with the coupling was 0.2 eV narrower than measured on average, and it can be 1 eV narrower in an ionic crystal.", "The remaining notes are on the crystal's structure and ground state.", "Nearly all the compounds of Po from which the hull is built are copies of like elements' compounds, so a missing competing phase is likelier than usual."], "values": {"band_gap_eV": 2.19, "gap_type": "indirect", "valence_top_at": "M", "conduction_bottom_at": "Γ", "least_direct_gap_eV": 2.53, "least_direct_gap_at": "Γ", "band_gap_with_spin_orbit_eV": 1.72, "least_direct_gap_with_spin_orbit_eV": 1.86}, "structure": {"cell": {"a": 4.747}, "sites": [["Na", "3c", 0, 0.5, 0.5], ["Po", "1a", 0, 0, 0], ["F", "1b", 0.5, 0.5, 0.5]], "relaxed_in": "r²SCAN", "starting_structure": "a guess, made by putting other elements into another crystal's structure, with its cell estimated from like compounds, by learned potentials and a fit to DFT's volumes"}, "ground_state": {"method": "r²SCAN", "program": "dft", "energy_above_hull_meV_per_atom": 4, "band_gap_eV": 2.09, "band_gap_with_spin_orbit_eV": 1.68, "magnetic_order": "none"}, "run_times": {"this_property": ["HSE06 single point with band energies (5 atoms, 5×5×5 k-mesh, bands at 2 k-points): 13 s on 16 vCPUs (Intel Xeon).", "HSE06 single point (5 atoms, 32 k-points): 9 s on 16 vCPUs (Intel Xeon).", "HSE06+SOC single point (5 atoms, 32 k-points): 20 s on 16 vCPUs (Intel Xeon).", "Together these used 11 vCPU-minutes."]}}